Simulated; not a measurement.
{"title": "O dissolved in TiB₂, between its sites and at its vacancies", "series": ["Light impurities in TiB₂, at B vacancies", "Light impurities in TiB₂, at Ti vacancies", "Light impurities in TiB₂, between the sites", "O in conducting borides, oxides and phosphides, at vacancies", "O in conducting borides, oxides and phosphides, between the sites"], "method": "Plane-wave PAW DFT in VASP 6.6.1, in a neutral periodic cell of the ideal crystal, of fixed size, with no spin–orbit coupling. The supercells have no spin, though PBEsol tested the guest's main structures for a moment. The learned potentials PET-OMat-S 1.0 and PET-MAD-S 1.6 proposed structures and shaped the optimiser's steps, and give none of the values. r²SCAN relaxed them with quicker settings: a coarse 2×2×2 k-mesh, a smearing of 0.2 eV, a cutoff of 400 eV, and softer PAW datasets, some with fewer semicore shells. Those also gave the guest's force constants, by central differences with the host held still. Its final energies are single points at 500 eV, with the recommended or harder datasets, on a 5×5×5 mesh in the coarse mesh's density (Harris's energy), extrapolated from a smearing of 0.1 eV to none. For those each structure was given any symmetry that it had within 0.1 Å, and stretched to those datasets' lattice, which was relaxed at 800 eV. r²SCAN+rVV10, PBEsol and RPBE gave single points at those structures on the coarse mesh, stretched to each one's own lattice (for r²SCAN+rVV10 only to first order, by the pressure), and take r²SCAN's correction for the mesh and its force constants. Each relaxed its own gases and elements.", "search": "Each potential relaxed the guest from starts all over the crystal and within 2.8 Å of each vacancy, and shook the lowest forms. Forms with a neighbour of another element in the vacancy, and the guest at that neighbour's site, were also sought. r²SCAN screened the unlike low ones by single points, and relaxed the likeliest. A lower form can be missed, and the guest meets no other defect or guest. Twenty random cases were searched again, harder and from another seed but with the same potentials. They gave no lower interstitial, and one trap that was 0.04 eV lower. ", "definitions": "A solution energy is that of putting one guest atom in the crystal, in the lowest form found, and is positive where that costs energy. It's static unless it has the zero-point energies, of the guest and the gas alone. At a vacancy the guest may take the empty site or lie beside it, and the removed atom joins its own pure element (α-rhombohedral B; hexagonal close-packed Ti), so those energies are lower in a crystal that is poor in that element, and the sites are not for one equilibrium. A binding energy is that gained when an interstitial guest meets a vacancy that is already there. A solubility is the guests per host atom in equilibrium with 1 bar of each named gas, for an ideal gas and guests that don't meet. Above about −2 it only says how far the guest's activity must fall for the solution to be dilute, and any compound that the guest forms with the host would cap it. Values at a temperature count the guest's own harmonic vibrations and its equivalent places, but not the host's vibrations, expansion, melting or changes of phase, which can be worth a decade or two. A relaxation volume is the defect's swelling of the crystal at a fixed shape: the rise in the cell's pressure times its volume, over the bulk modulus for an even scaling of the perfect crystal. A free crystal's can differ much where the crystal is anisotropic or its atoms shift under pressure, and a small one even in sign. The strain energy is roughly what the even swelling would release, and hasn't been taken off.", "known_errors": "We found no sound measurement for this sort of guest and host, so these values are unchecked. In tests, a still finer mesh moved solution and binding energies by up to 0.07 eV (6%) in eight cases, harder datasets at 600 eV by up to 0.04 eV (1%) in six, and a self-consistent density moved five solution energies by up to 0.03 eV (1%). Seventeen metals' vacancies were within 3% of a second program's. The fine mesh's own correction can be 0.6 eV (20 to 60%), so the other methods, which borrow it, aren't wholly independent. The cell's size wasn't tested. Relaxation volumes come from the coarse mesh, and were up to 12% off for five interstitials, and probably about 20% for copper's vacancy, though one doubtful test gave 50%.", "host": {"name": "TiB₂", "structure": "AlB₂ type", "space_group": "P6/mmm (191)", "r²SCAN lattice constants, Å": [3.027, 3.027, 3.228], "r²SCAN bulk modulus, under a uniform stretch with no relaxation, GPa": 262, "supercell": "192 sites, about 12 Å or more from their images", "formation energy, eV per atom": {"r²SCAN": -1.12, "r²SCAN+rVV10": -1.13, "PBEsol": -1.12, "RPBE": -1.03}, "r²SCAN mean Bader charges, e": {"Ti": 1.51, "B": -0.75}}, "forms": {"as an interstitial": {"solution energy, eV": {"from O₂ gas": {"static": {"r²SCAN": 2.44, "r²SCAN+rVV10": 2.34, "PBEsol": 2.36, "RPBE": 2.79}, "with zero-point energies": {"r²SCAN": 2.52, "r²SCAN+rVV10": 2.42, "PBEsol": 2.45, "RPBE": 2.87}}, "from H₂O, leaving H₂": {"static": {"r²SCAN": 4.92, "r²SCAN+rVV10": 4.82, "PBEsol": 5.0, "RPBE": 5.15}, "with zero-point energies": {"r²SCAN": 4.75, "r²SCAN+rVV10": 4.65, "PBEsol": 4.83, "RPBE": 4.99}}}, "agreement": "r²SCAN, r²SCAN+rVV10, PBEsol and RPBE put the static solution energy from O₂ gas from 2.34 to 2.79 eV, a spread of 18% of r²SCAN's value.", "log₁₀ of the solubility in this form": {"under O₂": {"100 °C": {"r²SCAN": -38.6, "r²SCAN+rVV10": -37.2, "PBEsol": -37.6, "RPBE": -43.3}, "400 °C": {"r²SCAN": -23.6, "r²SCAN+rVV10": -22.9, "PBEsol": -23.1, "RPBE": -26.3}, "800 °C": {"r²SCAN": -16.7, "r²SCAN+rVV10": -16.2, "PBEsol": -16.3, "RPBE": -18.3}}, "under H₂O and H₂": {"100 °C": {"r²SCAN": -66.8, "r²SCAN+rVV10": -65.5, "PBEsol": -67.9, "RPBE": -70.1}, "400 °C": {"r²SCAN": -38.1, "r²SCAN+rVV10": -37.4, "PBEsol": -38.7, "RPBE": -39.9}, "800 °C": {"r²SCAN": -24.7, "r²SCAN+rVV10": -24.2, "PBEsol": -25.1, "RPBE": -25.8}}}, "r²SCAN's lowest form": {"form": "The guest lies 1.21 Å from the nearest site, which is one of B.", "guest's nearest atoms' distances, Å": {"B": [1.41]}, "guest's Bader charge, e": -1.48, "guest's Bader volume, Å³": 7.7, "quanta of the guest's vibrations, meV": [83, 83, 96], "relaxation volume, Å³": 10.4, "strain energy of the fixed cell, eV": 0.05, "atoms around the guest (x y z from it, Å)": "B 0.00 0.00 1.41; Ti -1.61 -0.93 -0.44; Ti 1.61 -0.93 -0.44; Ti 0.00 1.86 -0.44; B 0.00 0.00 -2.23; B -1.60 0.93 1.39; B 1.60 0.93 1.39; B 0.00 -1.85 1.39; B -1.52 0.88 -2.06; B 1.52 0.88 -2.06; B 0.00 -1.75 -2.06; B 3.04 0.00 1.23; B -3.04 0.00 1.23; B -1.52 2.63 1.23; B 1.52 2.63 1.23; B 1.52 -2.64 1.23; B -1.52 -2.64 1.23; Ti -1.53 -0.88 2.84; Ti 1.53 -0.88 2.84; Ti 0.00 1.77 2.84"}}, "at the B vacancy": {"lone vacancy's formation energy, eV": {"r²SCAN": 3.24, "r²SCAN+rVV10": 3.29, "PBEsol": 3.38, "RPBE": 3.1}, "solution energy, with the making of the vacancy, eV": {"from O₂ gas": {"static": {"r²SCAN": 2.45, "r²SCAN+rVV10": 2.38, "PBEsol": 2.4, "RPBE": 2.72}, "with zero-point energies": {"r²SCAN": 2.49, "r²SCAN+rVV10": 2.43, "PBEsol": 2.45, "RPBE": 2.77}}, "from H₂O, leaving H₂": {"static": {"r²SCAN": 4.94, "r²SCAN+rVV10": 4.87, "PBEsol": 5.04, "RPBE": 5.09}, "with zero-point energies": {"r²SCAN": 4.73, "r²SCAN+rVV10": 4.66, "PBEsol": 4.83, "RPBE": 4.89}}}, "binding energy, eV": {"static": {"r²SCAN": 3.23, "r²SCAN+rVV10": 3.24, "PBEsol": 3.35, "RPBE": 3.17}, "with zero-point energies": {"r²SCAN": 3.27, "r²SCAN+rVV10": 3.28, "PBEsol": 3.38, "RPBE": 3.2}}, "agreement": "r²SCAN, r²SCAN+rVV10, PBEsol and RPBE put the static binding energy from 3.17 to 3.35 eV, a spread of 6% of r²SCAN's value.", "log₁₀ of the vacancies per host atom that would trap half of the guests": {"100 °C": {"r²SCAN": -44.6, "r²SCAN+rVV10": -44.8, "PBEsol": -46.2, "RPBE": -43.8}, "400 °C": {"r²SCAN": -25.1, "r²SCAN+rVV10": -25.1, "PBEsol": -25.9, "RPBE": -24.6}, "800 °C": {"r²SCAN": -16.0, "r²SCAN+rVV10": -16.1, "PBEsol": -16.6, "RPBE": -15.7}}, "in r²SCAN": {"form": "The guest is on a site of B, 0.64 Å from its centre.", "guest's nearest atoms' distances, Å": {"B": [1.39]}, "guest's Bader charge, e": -1.52, "guest's Bader volume, Å³": 9.1, "quanta of the guest's vibrations, meV": [43, 56, 93], "relaxation volume, Å³": 5.0, "strain energy of the fixed cell, eV": 0.01, "atoms around the guest (x y z from it, Å)": "B -1.20 0.69 0.00; Ti -0.96 -1.19 -1.58; Ti 0.55 1.42 -1.58; Ti -0.96 -1.19 1.58; Ti 0.55 1.42 1.58; B 2.22 0.59 0.00; B 0.60 -2.22 0.00; B -2.56 -0.31 0.00; B -1.01 2.38 0.00; Ti 2.11 -1.22 -1.60; Ti 2.11 -1.22 1.60; B 2.07 2.29 0.00; B -0.95 -2.94 0.00; B 0.55 3.17 0.00; B -2.47 -2.06 0.00; B 0.56 -0.32 3.19; B 0.56 -0.32 -3.19; Ti -2.52 1.45 -1.64; Ti -2.52 1.45 1.64; B -0.96 0.56 3.21; B -0.96 0.56 -3.21"}}, "at the Ti vacancy": {"lone vacancy's formation energy, eV": {"r²SCAN": 5.18, "r²SCAN+rVV10": 5.31, "PBEsol": 5.62, "RPBE": 4.94}, "solution energy, with the making of the vacancy, eV": {"from O₂ gas": {"static": {"r²SCAN": 5.64, "r²SCAN+rVV10": 5.65, "PBEsol": 5.86, "RPBE": 5.69}, "with zero-point energies": {"r²SCAN": 5.69, "r²SCAN+rVV10": 5.7, "PBEsol": 5.91, "RPBE": 5.75}}, "from H₂O, leaving H₂": {"static": {"r²SCAN": 8.12, "r²SCAN+rVV10": 8.14, "PBEsol": 8.5, "RPBE": 8.06}, "with zero-point energies": {"r²SCAN": 7.92, "r²SCAN+rVV10": 7.93, "PBEsol": 8.3, "RPBE": 7.87}}}, "binding energy, eV": {"static": {"r²SCAN": 1.98, "r²SCAN+rVV10": 2.0, "PBEsol": 2.13, "RPBE": 2.03}, "with zero-point energies": {"r²SCAN": 2.01, "r²SCAN+rVV10": 2.03, "PBEsol": 2.16, "RPBE": 2.07}}, "agreement": "r²SCAN, r²SCAN+rVV10, PBEsol and RPBE put the static binding energy from 1.98 to 2.13 eV, a spread of 8% of r²SCAN's value.", "log₁₀ of the vacancies per host atom that would trap half of the guests": {"100 °C": {"r²SCAN": -28.2, "r²SCAN+rVV10": -28.5, "PBEsol": -30.2, "RPBE": -28.9}, "400 °C": {"r²SCAN": -16.2, "r²SCAN+rVV10": -16.3, "PBEsol": -17.3, "RPBE": -16.6}, "800 °C": {"r²SCAN": -10.6, "r²SCAN+rVV10": -10.7, "PBEsol": -11.3, "RPBE": -10.9}}, "in r²SCAN": {"form": "The guest lies 1.27 Å from the nearest site, which is one of Ti. Site with no atom of its own within 0.7 Å: Ti (1.3 Å from the guest).", "guest's nearest atoms' distances, Å": {"B": [1.48, 1.48]}, "guest's Bader charge, e": -1.6, "guest's Bader volume, Å³": 9.9, "quanta of the guest's vibrations, meV": [57, 67, 78], "relaxation volume, Å³": 3.5, "strain energy of the fixed cell, eV": 0.01, "atoms around the guest (x y z from it, Å)": "B -0.29 0.92 1.13; B -0.29 -0.92 1.13; Ti -1.91 0.00 -0.56; B -0.36 0.88 -2.24; B -0.36 -0.88 -2.24; B 1.22 1.80 1.18; B 1.22 -1.80 1.18; Ti -0.34 2.65 -0.52; Ti -0.34 -2.65 -0.52; B -1.86 1.75 1.10; B -1.86 -1.75 1.10; B 1.14 1.73 -2.12; B 1.14 -1.73 -2.12; B 2.66 0.87 1.10; B 2.66 -0.87 1.10; Ti 1.20 0.00 2.77; Ti -1.86 0.00 2.72; B -1.86 1.75 -2.15; B -1.86 -1.75 -2.15; B 2.65 0.87 -2.10; B 2.65 -0.87 -2.10"}}}, "run_times": ["a perfect crystal, relaxed in r²SCAN in VASP, 4 runs (2 to 12 atoms): 85 to 417 s each on 32 vCPUs (AMD EPYC, Intel Xeon).", "a perfect crystal, relaxed in PBEsol in VASP, 3 runs (2 to 12 atoms): 95 to 209 s each on 32 vCPUs (AMD EPYC, Intel Xeon).", "a perfect crystal, relaxed in RPBE in VASP, 3 runs (2 to 12 atoms): 65 to 324 s each on 32 vCPUs (AMD EPYC, Intel Xeon).", "a perfect crystal, relaxed in r²SCAN+rVV10 in VASP, 3 runs (2 to 12 atoms): 88 to 400 s each on 32 vCPUs (AMD EPYC, Intel Xeon).", "a reference gas, relaxed in r²SCAN in VASP, with its vibrations, 3 runs (2 to 3 atoms): 197 to 478 s each on 16 vCPUs (AMD EPYC).", "a reference gas, relaxed in PBEsol in VASP, with its vibrations, 3 runs (2 to 3 atoms): 195 to 297 s each on 16 vCPUs (AMD EPYC, Intel Xeon).", "a reference gas, relaxed in RPBE in VASP, with its vibrations, 3 runs (2 to 3 atoms): 90 to 297 s each on 16 vCPUs (AMD EPYC, Intel Xeon).", "a reference gas, relaxed in r²SCAN+rVV10 in VASP, with its vibrations, 3 runs (2 to 3 atoms): 550 to 1,077 s each on 16 vCPUs (AMD EPYC).", "single points in r²SCAN and r²SCAN+rVV10 in VASP, with Bader charges by critic2, and r²SCAN's levels on the fine mesh, 8 runs (191 to 193 atoms): 3,736 to 9,316 s each on 32 vCPUs (AMD EPYC, Intel Xeon).", "a PBEsol single point in VASP, on the coarse mesh, 8 runs (191 to 193 atoms): 916 to 1,525 s each on 16 vCPUs (AMD EPYC, Intel Xeon).", "a RPBE single point in VASP, on the coarse mesh, 8 runs (191 to 193 atoms): 807 to 1,764 s each on 16 vCPUs (AMD EPYC, Intel Xeon).", "a search for forms and paths with the learned potential PET-OMat-S 1.0, which only proposes structures (193 atoms): 1,731 s on 8 vCPUs (AMD EPYC).", "a search for forms and paths with the learned potential PET-MAD-S 1.6, which only proposes structures (193 atoms): 2,798 s on 8 vCPUs (AMD EPYC).", "the choice of the next runs, with any further paths from the learned potential PET-OMat-S 1.0, 3 runs: 2 s each on 4 vCPUs (AMD EPYC).", "a r²SCAN single point in VASP, to screen a proposed structure, 9 runs (192 to 193 atoms): 641 to 1,465 s each on 16 vCPUs (AMD EPYC, Intel Xeon).", "a r²SCAN relaxation in VASP, with the guest's force constants, 3 runs (192 to 193 atoms): 1,737 to 3,046 s each on 32 vCPUs (AMD EPYC, Intel Xeon).", "a r²SCAN search for a saddle in VASP, with the guest's force constants and a descent to its ends, 2 runs (193 atoms): 3,960 to 7,841 s each on 32 vCPUs (AMD EPYC).", "PBEsol single points in VASP, with and without spin, 4 runs (192 to 193 atoms): 1,598 to 2,576 s each on 16 vCPUs (AMD EPYC, Intel Xeon).", "a search for single sites' forms with the learned potential PET-MAD-S 1.6, which only proposes structures, 2 runs (191 atoms): 894 to 1,036 s each on 4 vCPUs (AMD EPYC).", "a search for single sites' forms with the learned potential PET-OMat-S 1.0, which only proposes structures, 2 runs (191 atoms): 666 to 718 s each on 4 vCPUs (AMD EPYC).", "a r²SCAN relaxation in VASP, 2 runs (191 atoms): 921 to 1,035 s each on 32 vCPUs (AMD EPYC, Intel Xeon).", "a search for the guest's forms at a vacancy with the learned potential PET-OMat-S 1.0, which only proposes structures, 4 runs (192 atoms): 315 to 466 s each on 8 vCPUs (AMD EPYC, Intel Xeon).", "a search for the guest's forms at a vacancy with the learned potential PET-MAD-S 1.6, which only proposes structures, 2 runs (192 atoms): 463 to 676 s each on 8 vCPUs (AMD EPYC)."]}